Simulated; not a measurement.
{"material": "P2₁/c ZnAs₂(100) on Ibam SiS₂(010)", "family": "junctions of semiconductors and insulators", "design": {"substrate": "SiS2", "film": "ZnAs2", "fit": 1}, "method": "One abrupt interface between two stoichiometric slabs in vacuum, at 0 K, with the film strained to the substrate. Indices are on the axes of each space group's standard setting. Each crystal was relaxed beforehand in r²SCAN+rVV10 in VASP. The learned potential PET-MAD ranked its faces and endings, and with D3 chose the arrangement, and but for magnetic metals and some other magnets set the film's thinning and inner displacements and each slab's far face, which DFT holds as they are. r²SCAN+rVV10 in our DFT code (PAW, 480 eV, dipole correction) relaxed up to 6 Å on each side of the interface, and the same atoms of each slab alone, for up to three pairs of endings. The values are those of the pair with the highest work of separation less the cost of its two cuts, which is the potential's less what the bare slabs gain in DFT. Band edges are those of the unstrained bulk crystals in HSE06, plus any spin–orbit shift from r²SCAN in VASP, lined up by the atoms' potentials in each slab's middle, and followed to the interface along any field there.", "check_against_measurements": {"summary": "The valence offsets were compared with published measurements on 103 pairs, whatever face was measured, and the conduction offsets on 40, many of them derived from measured gaps. They were 0.91 and 0.93 eV off (root mean square). Half of the valence offsets were within 0.38 eV, but 19 missed by over 1 eV, and the worst by 3.9 eV. Sorted afterwards, those with a face that is said to be made neutral by a partly filled plane, or with a warning of a field, did no better than predicting no change, and those with a gap of over 6 eV were about 1.2 eV off. The work and the dipole are unchecked. About a fifth of the library was added after this comparison: most of its magnets, ordered alloys and semimetals, every crystal of over 24 atoms, and those with Pr, Nd or a noble gas.", "properties": {"valence offset": {"bar": "missed, with a mean error in a change of 0.92 eV, against a bar of 0.35 and 1.76 for predicting no change", "least_change_taken_as_resolved": "0.95 eV"}, "conduction offset": {"bar": "missed, with a mean error in a change of 0.70 eV, against a bar of 0.35 and 1.42 for predicting no change", "least_change_taken_as_resolved": "0.95 eV"}}}, "known_limit": "Our DFT code often warns that a k-mesh, which is shifted off Γ, lacks the crystal's symmetry. For 107 bulk crystals with that warning, the HSE06 gaps were within 0.1 eV of VASP's. Its effect on the slabs is untested.", "warnings": ["Nothing tests how far the two crystals would react in time, or whether this interface could be grown. Other faces, endings or oxygen contents can give very different values."], "substrate": {"formula": "SiS2", "space_group": "Ibam", "lattice_lengths_A": [5.58, 9.494, 5.525], "face": "(010)", "cells_in_the_ending": 1, "outer_planes_before_relaxing": "S₂, Si₂ at 1.1 Å, S₂ at 2.3 Å", "on_the_relaxed_bare_face": "each element's outermost atom lies at a depth of 0.0 Å for S and 1.2 Å for Si", "hse06_gap_eV": 3.88, "r2scan_rvv10_gap_without_spin_orbit_coupling_eV": 3.13, "spin_orbit_coupling_included": false, "bare_ionisation_energy_eV": 6.89, "bare_electron_affinity_eV": 3.01}, "film": {"formula": "ZnAs2", "space_group": "P2_1/c", "lattice_lengths_A": [9.262, 7.651, 7.978], "face": "(100)", "cells_in_the_ending": 1, "outer_planes_before_relaxing": "Zn₂As₂, As₄ at 1.3 Å, Zn₂As₂ at 2.8 Å", "on_the_relaxed_bare_face": "each element's outermost atom lies at a depth of 0.0 Å for As and 0.5 Å for Zn", "note": "The lattice lengths are the unstrained crystal's, and the bare levels the strained film's.", "hse06_gap_eV": 0.88, "r2scan_rvv10_gap_without_spin_orbit_coupling_eV": 0.49, "spin_orbit_coupling_included": true, "bare_ionisation_energy_eV": 4.61, "bare_electron_affinity_eV": 3.73}, "fit": "1 cell of ZnAs₂(100) on 2 of SiS₂(010), with [001] along [101], in 61.6 Å² and 120 atoms; the film is strained by +2.7% and −1.6% in the plane and −0.4% along its normal", "values": {"valence_offset_eV": 2.4, "conduction_offset_eV": -0.59, "work_of_separation_J_per_m2": 0.27, "shortest_distance_across_A": 3.08, "interface_dipole_eV": 0.13, "alignment": "straddling (type I), with the lower conduction edge in ZnAs₂ and the higher valence edge in ZnAs₂"}, "standard_errors": {}, "definitions": {"valence_offset_eV": "The film's valence edge less the substrate's.", "conduction_offset_eV": "The film's conduction edge less the substrate's.", "work_of_separation_J_per_m2": "The energy to part the interface into two relaxed slabs, with the film still strained.", "shortest_distance_across_A": "The shortest distance between an atom of the substrate and one of the film.", "interface_dipole_eV": "How far joining raises the film's levels against the substrate's, from where a common vacuum level puts them."}, "search": ["the learned potential PET-MAD, with D3's dispersion, relaxed 32 placings, and has a work of separation of 0.31 J/m² for this one", "SiS₂ ends, before relaxing and in one cell of its face, in S₂, Si₂ at 1.1 Å, S₂ at 2.3 Å", "ZnAs₂ ends, before relaxing and in one cell of its face, in Zn₂As₂, As₄ at 1.3 Å, Zn₂As₂ at 2.8 Å"], "other_endings": [], "bonding": "shortest distance across 3.08 Å (Zn–S, the film's atom first); contacts within 1.17 times their covalent radii and 0.7 Å of both atoms' shortest: none", "structure": {"cell_A": [[5.525, 5.58, 0.0], [-5.525, 5.58, 0.0], [0.0, 0.0, 57.6]], "symbols": "S S Si Si S S S S Si Si S S S S Si Si S S S S Si Si S S S S Si Si S S S S Si Si S S S S Si Si S S S S Si Si S S Zn Zn As As As As As As Zn Zn As As As As Zn Zn As As As As As As Zn Zn Zn Zn As As As As As As Zn Zn As As As As Zn Zn As As As As As As Zn Zn Zn Zn As As As As As As Zn Zn As As As As Zn Zn As As As As As As Zn Zn", "substrate_atoms": 48, "positions_from_the_learned_potential_A": [[-0.0, 3.94, 6.72], [-2.76, 7.23, 6.71], [-1.38, 8.37, 7.87], [1.38, 2.79, 7.87], [-0.0, 1.63, 9.0], [2.76, 3.95, 9.01], [-2.76, 6.75, 11.58], [0.0, 4.41, 11.58], [1.38, 5.58, 12.7], [4.14, 5.58, 12.7], [2.76, 4.41, 13.83], [0.0, 1.17, 13.83], [0.0, 3.96, 16.32], [-2.76, 7.2, 16.32], [-1.38, 8.37, 17.45], [1.38, 2.79, 17.45], [0.0, 1.62, 18.58], [2.76, 3.96, 18.58], [-2.79, 6.75, 21.01], [0.0, 4.4, 21.1], [-4.17, 5.65, 22.21], [-1.38, 5.64, 22.15], [2.74, 4.54, 23.46], [-0.02, 6.85, 23.24], [-0.0, 9.52, 6.72], [2.76, 7.23, 6.71], [-1.38, 2.79, 7.87], [1.38, 8.37, 7.87], [-0.0, 7.21, 9.0], [-2.77, 3.95, 9.01], [2.76, 6.75, 11.58], [0.0, 9.99, 11.58], [-4.14, 5.58, 12.7], [-1.38, 5.58, 12.7], [-2.76, 4.41, 13.83], [0.0, 6.75, 13.83], [0.0, 9.54, 16.32], [2.76, 7.2, 16.32], [-1.38, 2.79, 17.45], [1.38, 8.37, 17.45], [0.0, 7.2, 18.58], [-2.76, 3.96, 18.58], [2.77, 6.75, 21.06], [-0.01, 10.0, 21.15], [1.38, 5.61, 22.2], [4.14, 5.62, 22.25], [-2.76, 4.58, 23.42], [-0.01, 1.24, 23.36], [2.24, 4.32, 50.33], [-4.88, 5.93, 50.33], [-1.03, 2.01, 50.89], [-1.64, 8.22, 50.89], [0.07, 3.65, 49.44], [0.0, 9.33, 49.45], [2.9, 6.48, 49.4], [-2.73, 6.61, 49.4], [1.44, 7.92, 48.05], [-1.32, 5.11, 48.05], [1.43, 2.37, 47.84], [4.24, 5.1, 47.84], [0.09, 6.48, 46.69], [-2.73, 3.75, 46.67], [0.09, 0.93, 46.47], [2.82, 3.74, 46.44], [-1.37, 2.41, 45.13], [-1.21, 7.85, 45.13], [1.36, 5.17, 45.09], [-4.04, 5.06, 45.09], [2.41, 6.95, 43.78], [-2.26, 6.09, 43.78], [-0.52, 4.29, 43.75], [0.64, 8.73, 43.75], [3.41, 5.96, 41.78], [-3.27, 7.08, 41.78], [0.49, 3.29, 41.75], [-0.38, 9.73, 41.75], [1.53, 5.07, 40.44], [-4.12, 5.17, 40.44], [-1.25, 2.26, 40.4], [-1.42, 7.97, 40.4], [-2.7, 3.73, 39.02], [0.07, 6.51, 39.04], [2.81, 3.75, 38.85], [0.09, 0.9, 38.87], [1.47, 7.88, 37.67], [-1.34, 5.15, 37.65], [1.45, 2.32, 37.5], [4.21, 5.13, 37.48], [0.01, 3.8, 36.13], [0.17, 9.25, 36.12], [2.75, 6.56, 36.08], [-2.65, 6.46, 36.08], [-1.74, 2.77, 34.77], [-0.87, 7.49, 34.77], [0.86, 5.68, 34.74], [-3.5, 4.55, 34.74], [-0.73, 1.77, 32.77], [-1.89, 8.48, 32.77], [1.87, 4.69, 32.75], [-4.52, 5.55, 32.74], [2.92, 6.47, 31.43], [-2.73, 6.57, 31.43], [0.13, 3.65, 31.39], [-0.04, 9.37, 31.39], [-1.33, 5.12, 30.06], [1.44, 7.88, 30.07], [4.2, 5.15, 29.83], [1.49, 2.32, 29.85], [-2.65, 3.65, 28.7], [-0.02, 6.56, 28.68], [2.85, 3.72, 28.45], [0.09, 0.95, 28.47], [1.37, 5.21, 27.18], [-4.0, 5.02, 27.17], [-1.29, 2.4, 27.08], [-1.28, 7.88, 27.02], [-0.18, 4.08, 25.7], [0.42, 9.03, 25.68], [2.06, 7.32, 26.18], [-1.94, 5.7, 26.04]], "relaxed_positions_A": [[-0.0, 3.94, 6.72], [-2.76, 7.23, 6.71], [-1.38, 8.37, 7.87], [1.38, 2.79, 7.87], [-0.0, 1.63, 9.0], [2.76, 3.95, 9.01], [-2.76, 6.75, 11.58], [0.0, 4.41, 11.58], [1.38, 5.58, 12.7], [4.14, 5.58, 12.7], [2.76, 4.41, 13.83], [0.0, 1.17, 13.83], [0.0, 3.96, 16.32], [-2.76, 7.2, 16.32], [-1.38, 8.37, 17.45], [1.38, 2.79, 17.45], [0.0, 1.62, 18.58], [2.76, 3.96, 18.58], [-2.8, 6.74, 21.01], [0.01, 4.4, 21.1], [-4.18, 5.63, 22.21], [-1.39, 5.62, 22.15], [2.73, 4.55, 23.47], [-0.04, 6.85, 23.23], [-0.0, 9.52, 6.72], [2.76, 7.23, 6.71], [-1.38, 2.79, 7.87], [1.38, 8.37, 7.87], [-0.0, 7.21, 9.0], [-2.77, 3.95, 9.01], [2.76, 6.75, 11.58], [0.0, 9.99, 11.58], [-4.14, 5.58, 12.7], [-1.38, 5.58, 12.7], [-2.76, 4.41, 13.83], [0.0, 6.75, 13.83], [0.0, 9.54, 16.32], [2.76, 7.2, 16.32], [-1.38, 2.79, 17.45], [1.38, 8.37, 17.45], [0.0, 7.2, 18.58], [-2.76, 3.96, 18.58], [2.76, 6.74, 21.07], [-0.04, 10.0, 21.13], [1.37, 5.61, 22.22], [4.13, 5.62, 22.26], [-2.76, 4.53, 23.38], [-0.0, 1.24, 23.34], [2.25, 4.32, 50.35], [-4.87, 5.93, 50.35], [-1.02, 2.01, 50.91], [-1.63, 8.22, 50.91], [0.08, 3.66, 49.46], [0.01, 9.33, 49.47], [2.91, 6.48, 49.42], [-2.72, 6.61, 49.42], [1.44, 7.92, 48.07], [-1.31, 5.11, 48.07], [1.43, 2.37, 47.86], [4.25, 5.1, 47.86], [0.09, 6.49, 46.71], [-2.72, 3.75, 46.7], [0.09, 0.93, 46.49], [2.83, 3.75, 46.47], [-1.36, 2.41, 45.16], [-1.2, 7.85, 45.15], [1.37, 5.17, 45.11], [-4.03, 5.06, 45.11], [2.41, 6.96, 43.8], [-2.25, 6.1, 43.8], [-0.52, 4.29, 43.77], [0.65, 8.74, 43.77], [3.42, 5.96, 41.8], [-3.27, 7.08, 41.8], [0.5, 3.29, 41.78], [-0.37, 9.73, 41.77], [1.54, 5.08, 40.46], [-4.11, 5.18, 40.46], [-1.25, 2.26, 40.42], [-1.41, 7.97, 40.42], [-2.69, 3.73, 39.04], [0.07, 6.51, 39.07], [2.81, 3.75, 38.88], [0.1, 0.91, 38.89], [1.48, 7.88, 37.69], [-1.33, 5.15, 37.68], [1.46, 2.32, 37.52], [4.22, 5.13, 37.5], [0.02, 3.81, 36.15], [0.18, 9.25, 36.15], [2.75, 6.57, 36.1], [-2.65, 6.46, 36.1], [-1.73, 2.77, 34.79], [-0.87, 7.49, 34.79], [0.87, 5.68, 34.76], [-3.49, 4.55, 34.76], [-0.72, 1.78, 32.79], [-1.88, 8.48, 32.79], [1.88, 4.69, 32.77], [-4.51, 5.55, 32.76], [2.92, 6.47, 31.45], [-2.73, 6.57, 31.45], [0.14, 3.65, 31.41], [-0.03, 9.37, 31.41], [-1.32, 5.12, 30.04], [1.45, 7.89, 30.07], [4.2, 5.15, 29.87], [1.49, 2.32, 29.88], [-2.65, 3.66, 28.68], [0.01, 6.57, 28.67], [2.85, 3.73, 28.49], [0.09, 0.95, 28.51], [1.38, 5.2, 27.16], [-4.01, 5.03, 27.16], [-1.29, 2.4, 27.07], [-1.25, 7.9, 27.04], [-0.19, 4.09, 25.68], [0.43, 9.03, 25.66], [2.09, 7.3, 26.13], [-1.94, 5.74, 26.09]], "largest_force_eV_per_A": 0.031}, "run_times": ["structure search with the learned potential PET-MAD and D3 (120 atoms): 260 s on 16 vCPUs (AMD EPYC).", "r²SCAN+rVV10 potentials and edges of a bulk crystal in our DFT code, 2 runs (6 to 24 atoms): 4 to 14 s each on 16 vCPUs (AMD EPYC).", "HSE06 band edges of a bulk crystal in our DFT code (6 atoms): 7 s on 16 vCPUs (AMD EPYC).", "HSE06 band edges of a bulk crystal in our DFT code (24 atoms): 10 s on 60 vCPUs (AMD EPYC).", "r²SCAN+rVV10 relaxation of a slab in our DFT code, 3 runs (48 to 120 atoms): 20 to 180 s each on 16 vCPUs (Intel Xeon).", "r²SCAN+rVV10 single point of a slab in our DFT code, 3 runs (48 to 120 atoms): 26 to 291 s each on 16 vCPUs (Intel Xeon)."]}